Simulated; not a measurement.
{"material": "Fm-3m TbTe(100) on 4H SiC(0001)A", "family": "metals on semiconductors and insulators", "design": {"substrate": "SiC 4H", "film": "TbTe", "fit": 1}, "method": "One abrupt interface between two stoichiometric slabs in vacuum, at 0 K, with the film strained to the substrate. Indices are on the axes of each space group's standard setting. Each crystal was relaxed beforehand in r²SCAN+rVV10 in VASP. The learned potential PET-MAD ranked its faces and endings, and with D3 chose the arrangement, and but for magnetic metals and some other magnets set the film's thinning and inner displacements and each slab's far face, which DFT holds as they are. r²SCAN+rVV10 in our DFT code (PAW, 480 eV, dipole correction) relaxed up to 6 Å on each side of the interface, and the same atoms of each slab alone, for up to three pairs of endings. The values are those of the pair whose joined cell has the lowest energy in that DFT, once their unlike far faces are allowed for. The joined cells have the same atoms, and what one far face costs more than another is taken from single points of the same method, on slabs as wide as one repeat of the ending, which have those far faces, as the potential relaxed them, under the same top. Band edges are those of the unstrained bulk crystals in HSE06, plus any spin–orbit shift, lined up by the atoms' potentials in each slab's middle, and followed to the interface along any field there.", "check_against_measurements": {"summary": "The barriers were compared with published measurements on 249 pairs, whatever face was measured and with a pair's two barriers related by its measured gap, and were 0.45 eV off for electrons and 0.53 for holes (root mean square), with the largest misses on wide gaps. Their differences between two substrates under one metal beat predicting none, though for electrons only narrowly without the gaps of over 5 eV, but those between two metals on one substrate didn't: they were 0.44 eV off against 0.38, though 70% of those measured at 0.2 eV or more had the right sign. The works were compared with those of 62 pairs, mostly from liquid drops on ceramics or glass and then raised by 28% (the median by which the solid metals' calculated surface energies exceed their liquids' measured surface tensions), and were 0.76 J/m² too high on average, most of all on nitrides, SiC and diamond, and their differences were worse than predicting none (1.04 against 0.54 J/m²). The dipole is unchecked. Where two metals' barriers were calculated to differ by 0.65 eV or more, the measured difference was typically a third of that, so a ranking of metals is the calculation's, and may not hold in real contacts. The 25 electron barriers that were calculated at 0.6 eV or less, with 1.5 eV or more for holes, were 0.5 eV too low on average. About a fifth of the library was added after this comparison: most of its magnets, ordered alloys and semimetals, every crystal of over 24 atoms, and those with Pr, Nd or a noble gas. Eleven electron barriers with those metals, seven of them Cr's, were then 0.77 eV off, or 0.43 without Cr on BN, which was 2.2 eV too low. Three more were stopped unfinished.", "properties": {"electron barrier": {"bar": "missed, with an error in a change of substrate of 0.63 eV, against a bar of 0.40 and 1.31 for predicting no change", "least_change_taken_as_resolved": "0.65 eV"}, "hole barrier": {"bar": "missed, with an error in a change of substrate of 0.80 eV, against a bar of 0.40 and 1.71 for predicting no change", "least_change_taken_as_resolved": "0.8 eV"}}, "failed": {"a barrier's change between two metals on one substrate": "an error of 0.44 eV, against a bar of 0.40 and 0.38 for predicting no change", "work of separation": "an error in a change of 1.04 J/m², against a bar of 0.45 and 0.54 for predicting no change"}}, "known_limit": "Against measurements of liquid metals on crystals with a gap, this method's works of separation did worse than predicting no change. They are those of ideal, clean faces, and can be many times the measured ones, above all on diamond, SiC and nitrides. Where our DFT code holds a lanthanide's 4f shell in the core, it uses pslibrary's PAW files with an added f projector. That projector was set by agreement with VASP, so a repeat in VASP isn't wholly independent.", "warnings": ["The 4f electrons of Tb are held in the core, as for a trivalent atom, by pslibrary's PAW files with an added f projector that was set by agreement with VASP.", "Nothing tests how far the two crystals would react in time, or whether this interface could be grown. Other faces, endings or oxygen contents can give very different values."], "caution": "Some of these results are doubtful; see the notes after them.", "substrate": {"formula": "SiC", "space_group": "P6_3mc (4H)", "lattice_lengths_A": [3.074, 3.074, 10.063], "face": "(0001)A", "cells_in_the_ending": 4, "outer_planes_before_relaxing": "C, Si₄ at 1.9 Å, C₄ at 2.5 Å", "on_the_relaxed_bare_face": "each element's outermost atom lies at a depth of 0.0 Å for C and 1.1 Å for Si", "hse06_gap_eV": 3.14, "r2scan_rvv10_gap_without_spin_orbit_coupling_eV": 2.57, "spin_orbit_coupling_included": false, "bare_ionisation_energy_eV": 7.44, "bare_electron_affinity_eV": 4.3}, "film": {"formula": "TbTe", "space_group": "Fm-3m", "lattice_lengths_A": [6.145, 6.145, 6.145], "face": "(100)", "cells_in_the_ending": 1, "outer_planes_before_relaxing": "TbTe, TbTe at 3.1 Å", "on_the_relaxed_bare_face": "each element's outermost atom lies at a depth of 0.0 Å for Te and 0.6 Å for Tb", "note": "The lattice lengths are the unstrained crystal's, and the bare levels the strained film's.", "bare_work_function_eV": 3.04}, "fit": "5 cells of TbTe(100) on 12 of SiC(0001)A, with [001] along [11-20], in 98.2 Å² and 280 atoms; the film is strained by +4.0% and +0.0% in the plane and −0.3% along its normal", "values": {"electron_barrier_eV": 1.47, "hole_barrier_eV": 1.67, "work_of_separation_J_per_m2": 1.92, "shortest_distance_across_A": 2.17, "interface_dipole_eV": -2.74}, "standard_errors": {"work_of_separation_J_per_m2": 0.01, "electron_barrier_eV": 0.05, "hole_barrier_eV": 0.05, "interface_dipole_eV": 0.1}, "definitions": {"electron_barrier_eV": "The substrate's conduction edge less the Fermi level.", "hole_barrier_eV": "The Fermi level less the substrate's valence edge.", "work_of_separation_J_per_m2": "The energy to part the interface into two relaxed slabs, with the film still strained.", "shortest_distance_across_A": "The shortest distance between an atom of the substrate and one of the film.", "interface_dipole_eV": "How far joining raises the film's levels against the substrate's, from where a common vacuum level puts them.", "standard_errors": "Rough allowances for tied endings, a field in a slab, charge in r²SCAN's bands or a semimetal's gap on the k-mesh. They aren't statistical, and leave out the method's own error."}, "search": ["the learned potential PET-MAD, with D3's dispersion, relaxed 30 placings of 3 pairs of endings, and has a work of separation of 1.85 J/m² for this one", "SiC(0001)A is made neutral by a partly filled outer plane, and ends, before relaxing and in 4 cells of its face, in C, Si₄ at 1.9 Å, C₄ at 2.5 Å", "TbTe ends, before relaxing and in one cell of its face, in TbTe, TbTe at 3.1 Å", "the potential has no spin, and was given Y in place of Tb"], "other_endings": ["in the same DFT with SiC ending in another arrangement of the same planes, which ranks 0.03 J/m² behind: electron barrier 1.46 eV, hole barrier 1.68 eV, dipole −2.91 eV and work of separation 1.94 J/m², with a bare ionisation energy of 7.63 eV for SiC and Te–C nearest across (its joined cell's furthest atom, of C, moved 1.97 Å; less sure, for a field in a slab, states deep in a bare slab's gap, a rearranged joined cell and a rearranged bare slab)", "in the same DFT with SiC ending in Si₃, C₄ at 0.6 Å, Si₄ at 2.5 Å, which ranks 0.17 J/m² behind: electron barrier 1.65 eV, hole barrier 1.50 eV, dipole −0.65 eV and work of separation 2.45 J/m², with a bare ionisation energy of 5.19 eV for SiC and Tb–C nearest across (its joined cell's furthest atom, of Tb, moved 2.44 Å; less sure, for states deep in a bare slab's gap, a rearranged joined cell and the start of a reaction or of mixing)", "another pair of endings ties with the first in this ranking, so its values could have come first"], "bonding": "shortest distance across 2.17 Å (Te–C, the film's atom first); contacts within 1.17 times their covalent radii and 0.7 Å of both atoms' shortest: Te–C 2.0 per nm² at 2.17–2.18 Å, Tb–C 6.1 per nm² at 2.29–3.08 Å, Tb–Si 6.1 per nm² at 2.86–3.03 Å", "structure": {"cell_A": [[6.148, 0.0, 0.0], [-3.074, 15.973, 0.0], [0.0, 0.0, 50.4]], "symbols": "C C C Si Si Si Si C C C C Si Si Si Si C C C C Si Si Si Si C C C C Si Si Si Si C C C C Si Si Si Si C C C C Si Si Si Si C C C C Si Si Si Si C C C C Si Si Si Si C C C C Si Si Si Si C C C C Si Si Si Si C C C C Si Si Si Si C C C C Si Si Si Si C C C C Si Si Si Si C C C C Si Si Si Si C C C C Si Si Si Si C C C C Si Si Si Si C C C C Si Si Si Si C C C C Si Si Si Si C C C C Si Si Si Si C C C C Si Si Si Si C C C C Si Si Si Si C C C C Si Si Si Si C C C C Si Si Si Si C C C C Si Si Si Si C C C C Si Si Si Si C C C C Si Si Si Si C C C C Si Si Si Si C C C C Si Si Si Si C C C C Si Si Si Si C C C C Si Si Si Si C Tb Te Tb Te Tb Te Tb Te Tb Te Tb Te Tb Te Tb Te Tb Te Tb Te Tb Te Tb Te Tb Te Tb Te Tb Te Tb Te Tb Te Tb Te Tb Te Tb Te", "substrate_atoms": 240, "positions_from_the_learned_potential_A": [[3.04, 3.54, 7.22], [1.53, 0.92, 7.21], [0.01, 3.54, 7.22], [-2.9, 15.87, 7.72], [4.6, 2.84, 7.72], [-0.17, 15.88, 7.72], [1.53, 2.66, 7.64], [6.13, 0.01, 9.63], [4.61, 2.64, 9.63], [3.09, 0.01, 9.63], [1.54, 2.66, 9.63], [1.54, 4.42, 10.23], [3.06, 1.78, 10.23], [4.61, 4.44, 10.23], [0.01, 1.78, 10.23], [1.54, 4.44, 12.13], [3.07, 1.77, 12.13], [4.61, 4.44, 12.13], [-0.0, 1.77, 12.13], [0.0, 0.0, 12.75], [4.61, 2.66, 12.75], [3.07, -0.0, 12.75], [1.54, 2.66, 12.75], [0.0, 0.0, 14.64], [4.61, 2.66, 14.64], [3.07, -0.0, 14.64], [1.54, 2.66, 14.64], [4.61, 0.89, 15.27], [3.07, 3.55, 15.27], [1.54, 0.89, 15.27], [-0.0, 3.55, 15.27], [4.61, 0.89, 17.16], [3.07, 3.55, 17.16], [1.54, 0.89, 17.16], [-0.0, 3.55, 17.16], [0.0, 0.0, 17.78], [4.61, 2.66, 17.78], [3.07, -0.0, 17.78], [1.54, 2.66, 17.78], [0.0, 0.0, 19.67], [4.61, 2.66, 19.67], [3.07, -0.0, 19.67], [1.54, 2.66, 19.67], [1.54, 4.44, 20.3], [3.07, 1.77, 20.3], [4.61, 4.44, 20.3], [-0.0, 1.77, 20.3], [1.54, 4.44, 22.19], [3.07, 1.77, 22.19], [4.61, 4.44, 22.19], [-0.0, 1.77, 22.19], [0.0, 0.0, 22.81], [4.61, 2.66, 22.81], [3.07, -0.0, 22.81], [1.54, 2.66, 22.81], [0.0, 0.0, 24.7], [4.61, 2.66, 24.7], [3.07, -0.0, 24.7], [1.54, 2.66, 24.7], [4.61, 0.89, 25.33], [3.07, 3.55, 25.33], [1.54, 0.89, 25.33], [-0.0, 3.55, 25.33], [4.62, 0.9, 27.24], [3.07, 3.54, 27.21], [1.55, 0.88, 27.22], [0.0, 3.53, 27.19], [0.01, 0.01, 27.86], [4.61, 2.69, 27.87], [3.09, 0.01, 27.84], [1.53, 2.65, 27.85], [0.03, 0.04, 29.75], [4.62, 2.75, 29.8], [3.1, 0.02, 29.73], [1.52, 2.65, 29.73], [1.49, 4.44, 30.3], [3.07, 1.82, 30.36], [4.61, 4.63, 30.26], [-0.02, 1.81, 30.46], [-0.28, 1.96, 32.28], [-0.03, 8.86, 7.22], [4.61, 6.24, 7.21], [3.09, 8.86, 7.22], [3.24, 5.22, 7.72], [1.53, 8.17, 7.72], [-0.17, 5.23, 7.72], [4.6, 7.99, 7.64], [3.05, 5.33, 9.63], [1.54, 7.96, 9.63], [0.02, 5.33, 9.63], [4.61, 7.99, 9.63], [-1.54, 9.75, 10.23], [-0.01, 7.1, 10.23], [1.54, 9.76, 10.23], [3.09, 7.1, 10.23], [-1.54, 9.76, 12.13], [-0.0, 7.1, 12.13], [1.54, 9.76, 12.13], [3.07, 7.1, 12.13], [3.07, 5.32, 12.75], [1.54, 7.99, 12.75], [-0.0, 5.32, 12.75], [4.61, 7.99, 12.75], [3.07, 5.32, 14.64], [1.54, 7.99, 14.64], [-0.0, 5.32, 14.64], [4.61, 7.99, 14.64], [1.54, 6.21, 15.27], [-0.0, 8.87, 15.27], [4.61, 6.21, 15.27], [3.07, 8.87, 15.27], [1.54, 6.21, 17.16], [-0.0, 8.87, 17.16], [4.61, 6.21, 17.16], [3.07, 8.87, 17.16], [3.07, 5.32, 17.78], [1.54, 7.99, 17.78], [-0.0, 5.32, 17.78], [4.61, 7.99, 17.78], [3.07, 5.32, 19.67], [1.54, 7.99, 19.67], [-0.0, 5.32, 19.67], [4.61, 7.99, 19.67], [-1.54, 9.76, 20.3], [-0.0, 7.1, 20.3], [1.54, 9.76, 20.3], [3.07, 7.1, 20.3], [-1.54, 9.76, 22.19], [-0.0, 7.1, 22.19], [1.54, 9.76, 22.19], [3.07, 7.1, 22.19], [3.07, 5.32, 22.81], [1.54, 7.99, 22.81], [-0.0, 5.32, 22.81], [4.61, 7.99, 22.81], [3.07, 5.32, 24.7], [1.54, 7.99, 24.7], [-0.0, 5.32, 24.7], [4.61, 7.99, 24.7], [1.54, 6.21, 25.33], [-0.0, 8.87, 25.33], [4.61, 6.21, 25.33], [3.07, 8.87, 25.33], [1.54, 6.23, 27.19], [0.01, 8.87, 27.24], [4.6, 6.21, 27.19], [3.05, 8.87, 27.25], [3.05, 5.32, 27.77], [1.53, 7.96, 27.93], [0.01, 5.32, 27.74], [4.61, 7.99, 27.8], [3.01, 5.3, 29.61], [1.52, 7.89, 29.96], [0.02, 5.3, 29.54], [4.6, 8.01, 29.65], [-1.51, 9.74, 30.35], [-0.17, 6.94, 30.36], [1.52, 9.73, 30.47], [3.21, 6.97, 30.36], [4.69, 6.09, 31.64], [3.04, 14.19, 7.22], [1.53, 11.56, 7.21], [0.01, 14.19, 7.22], [0.17, 10.55, 7.72], [-1.55, 13.49, 7.72], [2.9, 10.56, 7.72], [1.53, 13.31, 7.64], [-0.02, 10.66, 9.63], [-1.54, 13.29, 9.63], [3.09, 10.66, 9.63], [1.54, 13.31, 9.63], [1.54, 15.07, 10.23], [3.06, 12.43, 10.23], [-1.54, 15.08, 10.23], [0.01, 12.43, 10.23], [1.54, 15.09, 12.13], [3.07, 12.42, 12.13], [-1.54, 15.09, 12.13], [-0.0, 12.42, 12.13], [-0.0, 10.65, 12.75], [-1.54, 13.31, 12.75], [3.07, 10.65, 12.75], [1.54, 13.31, 12.75], [-0.0, 10.65, 14.64], [-1.54, 13.31, 14.64], [3.07, 10.65, 14.64], [1.54, 13.31, 14.64], [-1.54, 11.54, 15.27], [3.07, 14.2, 15.27], [1.54, 11.54, 15.27], [-0.0, 14.2, 15.27], [-1.54, 11.54, 17.16], [3.07, 14.2, 17.16], [1.54, 11.54, 17.16], [-0.0, 14.2, 17.16], [-0.0, 10.65, 17.78], [-1.54, 13.31, 17.78], [3.07, 10.65, 17.78], [1.54, 13.31, 17.78], [-0.0, 10.65, 19.67], [-1.54, 13.31, 19.67], [3.07, 10.65, 19.67], [1.54, 13.31, 19.67], [1.54, 15.09, 20.3], [3.07, 12.42, 20.3], [-1.54, 15.09, 20.3], [-0.0, 12.42, 20.3], [1.54, 15.09, 22.19], [3.07, 12.42, 22.19], [-1.54, 15.09, 22.19], [-0.0, 12.42, 22.19], [-0.0, 10.65, 22.81], [-1.54, 13.31, 22.81], [3.07, 10.65, 22.81], [1.54, 13.31, 22.81], [-0.0, 10.65, 24.7], [-1.54, 13.31, 24.7], [3.07, 10.65, 24.7], [1.54, 13.31, 24.7], [-1.54, 11.54, 25.33], [3.07, 14.2, 25.33], [1.54, 11.54, 25.33], [-0.0, 14.2, 25.33], [-1.54, 11.53, 27.23], [3.07, 14.21, 27.23], [1.54, 11.54, 27.24], [0.0, 14.2, 27.22], [0.0, 10.65, 27.86], [-1.54, 13.31, 27.85], [3.07, 10.64, 27.88], [1.54, 13.32, 27.86], [0.01, 10.66, 29.76], [-1.53, 13.31, 29.73], [3.07, 10.62, 29.8], [1.53, 13.33, 29.76], [1.58, 15.11, 30.37], [3.07, 12.43, 30.39], [-1.51, 15.11, 30.35], [0.01, 12.44, 30.42], [-0.17, 12.37, 32.25], [0.55, 7.15, 42.66], [3.62, 7.15, 43.19], [3.64, 7.15, 40.07], [0.57, 7.15, 39.75], [0.61, 7.01, 36.8], [3.7, 7.09, 36.87], [3.9, 7.0, 33.61], [0.81, 7.24, 33.85], [0.55, 13.54, 42.66], [-2.53, 13.54, 43.19], [-2.51, 13.54, 40.07], [0.57, 13.54, 39.75], [0.54, 13.41, 36.73], [-2.52, 13.51, 36.77], [-2.08, 13.53, 32.87], [0.96, 13.55, 33.66], [3.62, 10.34, 42.66], [0.55, 10.34, 43.19], [0.57, 10.34, 40.07], [3.64, 10.34, 39.75], [3.68, 10.34, 36.76], [0.59, 10.27, 36.83], [0.4, 10.36, 33.14], [3.51, 10.19, 33.8], [3.62, 3.95, 42.66], [0.55, 3.95, 43.19], [0.57, 3.95, 40.07], [3.64, 3.95, 39.75], [3.63, 3.88, 36.77], [0.53, 3.88, 36.82], [0.11, 4.17, 33.0], [3.24, 3.88, 33.86], [0.55, 0.76, 42.66], [3.62, 0.76, 43.19], [3.64, 0.76, 40.07], [0.57, 0.76, 39.75], [0.5, 0.72, 36.72], [3.6, 0.67, 36.79], [3.93, 0.73, 32.91], [0.83, 0.72, 33.67]], "relaxed_positions_A": [[3.04, 3.54, 7.22], [1.53, 0.92, 7.21], [0.01, 3.54, 7.22], [-2.9, 15.87, 7.72], [4.6, 2.84, 7.72], [-0.17, 15.88, 7.72], [1.53, 2.66, 7.64], [6.13, 0.01, 9.63], [4.61, 2.64, 9.63], [3.09, 0.01, 9.63], [1.54, 2.66, 9.63], [1.54, 4.42, 10.23], [3.06, 1.78, 10.23], [4.61, 4.44, 10.23], [0.01, 1.78, 10.23], [1.54, 4.44, 12.13], [3.07, 1.77, 12.13], [4.61, 4.44, 12.13], [0.0, 1.77, 12.13], [0.0, 0.0, 12.75], [4.61, 2.66, 12.75], [3.07, 0.0, 12.75], [1.54, 2.66, 12.75], [0.0, 0.0, 14.64], [4.61, 2.66, 14.64], [3.07, 0.0, 14.64], [1.54, 2.66, 14.64], [4.61, 0.89, 15.27], [3.07, 3.55, 15.27], [1.54, 0.89, 15.27], [0.0, 3.55, 15.27], [4.61, 0.89, 17.16], [3.07, 3.55, 17.16], [1.54, 0.89, 17.16], [0.0, 3.55, 17.16], [0.0, 0.0, 17.78], [4.61, 2.66, 17.78], [3.07, 0.0, 17.78], [1.54, 2.66, 17.78], [0.0, 0.0, 19.67], [4.61, 2.66, 19.67], [3.07, 0.0, 19.67], [1.54, 2.66, 19.67], [1.54, 4.44, 20.3], [3.07, 1.77, 20.3], [4.61, 4.44, 20.3], [0.0, 1.77, 20.3], [1.54, 4.44, 22.19], [3.07, 1.77, 22.19], [4.61, 4.44, 22.19], [0.0, 1.77, 22.19], [0.0, 0.0, 22.81], [4.61, 2.66, 22.81], [3.07, 0.0, 22.81], [1.54, 2.66, 22.81], [0.0, 0.0, 24.7], [4.61, 2.66, 24.7], [3.07, 0.0, 24.7], [1.54, 2.66, 24.7], [4.61, 0.89, 25.33], [3.07, 3.55, 25.33], [1.54, 0.89, 25.33], [0.0, 3.55, 25.33], [4.62, 0.9, 27.25], [3.07, 3.54, 27.21], [1.55, 0.88, 27.23], [0.0, 3.54, 27.19], [0.02, 0.0, 27.86], [4.62, 2.7, 27.86], [3.09, 0.01, 27.88], [1.53, 2.66, 27.85], [0.04, 0.02, 29.74], [4.62, 2.76, 29.78], [3.11, 0.02, 29.84], [1.5, 2.66, 29.73], [1.45, 4.45, 30.39], [3.07, 1.86, 30.32], [4.62, 4.63, 30.27], [-0.02, 1.79, 30.42], [-0.36, 1.92, 32.22], [-0.03, 8.86, 7.22], [4.61, 6.24, 7.21], [3.09, 8.86, 7.22], [3.24, 5.22, 7.72], [1.53, 8.17, 7.72], [-0.17, 5.23, 7.72], [4.6, 7.99, 7.64], [3.05, 5.33, 9.63], [1.54, 7.96, 9.63], [0.02, 5.33, 9.63], [4.61, 7.99, 9.63], [-1.54, 9.75, 10.23], [-0.01, 7.1, 10.23], [1.54, 9.76, 10.23], [3.09, 7.1, 10.23], [-1.54, 9.76, 12.13], [0.0, 7.1, 12.13], [1.54, 9.76, 12.13], [3.07, 7.1, 12.13], [3.07, 5.32, 12.75], [1.54, 7.99, 12.75], [0.0, 5.32, 12.75], [4.61, 7.99, 12.75], [3.07, 5.32, 14.64], [1.54, 7.99, 14.64], [0.0, 5.32, 14.64], [4.61, 7.99, 14.64], [1.54, 6.21, 15.27], [0.0, 8.87, 15.27], [4.61, 6.21, 15.27], [3.07, 8.87, 15.27], [1.54, 6.21, 17.16], [0.0, 8.87, 17.16], [4.61, 6.21, 17.16], [3.07, 8.87, 17.16], [3.07, 5.32, 17.78], [1.54, 7.99, 17.78], [0.0, 5.32, 17.78], [4.61, 7.99, 17.78], [3.07, 5.32, 19.67], [1.54, 7.99, 19.67], [0.0, 5.32, 19.67], [4.61, 7.99, 19.67], [-1.54, 9.76, 20.3], [0.0, 7.1, 20.3], [1.54, 9.76, 20.3], [3.07, 7.1, 20.3], [-1.54, 9.76, 22.19], [0.0, 7.1, 22.19], [1.54, 9.76, 22.19], [3.07, 7.1, 22.19], [3.07, 5.32, 22.81], [1.54, 7.99, 22.81], [0.0, 5.32, 22.81], [4.61, 7.99, 22.81], [3.07, 5.32, 24.7], [1.54, 7.99, 24.7], [0.0, 5.32, 24.7], [4.61, 7.99, 24.7], [1.54, 6.21, 25.33], [0.0, 8.87, 25.33], [4.61, 6.21, 25.33], [3.07, 8.87, 25.33], [1.54, 6.23, 27.19], [0.01, 8.87, 27.25], [4.59, 6.21, 27.2], [3.05, 8.87, 27.25], [3.04, 5.31, 27.8], [1.53, 7.96, 27.94], [0.01, 5.32, 27.74], [4.6, 7.98, 27.8], [3.0, 5.29, 29.64], [1.51, 7.9, 29.99], [0.02, 5.31, 29.53], [4.59, 8.0, 29.7], [-1.57, 9.77, 30.1], [-0.15, 6.94, 30.37], [1.5, 9.74, 30.58], [3.18, 6.96, 30.38], [4.72, 6.08, 31.63], [3.04, 14.19, 7.22], [1.53, 11.56, 7.21], [0.01, 14.19, 7.22], [0.17, 10.55, 7.72], [-1.55, 13.49, 7.72], [2.9, 10.56, 7.72], [1.53, 13.31, 7.64], [-0.02, 10.66, 9.63], [-1.54, 13.29, 9.63], [3.09, 10.66, 9.63], [1.54, 13.31, 9.63], [1.54, 15.07, 10.23], [3.06, 12.43, 10.23], [-1.54, 15.08, 10.23], [0.01, 12.43, 10.23], [1.54, 15.09, 12.13], [3.07, 12.42, 12.13], [-1.54, 15.09, 12.13], [0.0, 12.42, 12.13], [0.0, 10.65, 12.75], [-1.54, 13.31, 12.75], [3.07, 10.65, 12.75], [1.54, 13.31, 12.75], [0.0, 10.65, 14.64], [-1.54, 13.31, 14.64], [3.07, 10.65, 14.64], [1.54, 13.31, 14.64], [-1.54, 11.54, 15.27], [3.07, 14.2, 15.27], [1.54, 11.54, 15.27], [0.0, 14.2, 15.27], [-1.54, 11.54, 17.16], [3.07, 14.2, 17.16], [1.54, 11.54, 17.16], [0.0, 14.2, 17.16], [0.0, 10.65, 17.78], [-1.54, 13.31, 17.78], [3.07, 10.65, 17.78], [1.54, 13.31, 17.78], [0.0, 10.65, 19.67], [-1.54, 13.31, 19.67], [3.07, 10.65, 19.67], [1.54, 13.31, 19.67], [1.54, 15.09, 20.3], [3.07, 12.42, 20.3], [-1.54, 15.09, 20.3], [0.0, 12.42, 20.3], [1.54, 15.09, 22.19], [3.07, 12.42, 22.19], [-1.54, 15.09, 22.19], [0.0, 12.42, 22.19], [0.0, 10.65, 22.81], [-1.54, 13.31, 22.81], [3.07, 10.65, 22.81], [1.54, 13.31, 22.81], [0.0, 10.65, 24.7], [-1.54, 13.31, 24.7], [3.07, 10.65, 24.7], [1.54, 13.31, 24.7], [-1.54, 11.54, 25.33], [3.07, 14.2, 25.33], [1.54, 11.54, 25.33], [0.0, 14.2, 25.33], [-1.55, 11.53, 27.23], [3.07, 14.2, 27.23], [1.53, 11.54, 27.25], [0.01, 14.21, 27.24], [-0.01, 10.65, 27.86], [-1.54, 13.32, 27.86], [3.06, 10.65, 27.87], [1.54, 13.32, 27.88], [-0.01, 10.65, 29.78], [-1.51, 13.31, 29.71], [3.03, 10.64, 29.82], [1.54, 13.3, 29.77], [1.61, 15.08, 30.36], [3.09, 12.45, 30.48], [-1.53, 15.06, 30.45], [-0.01, 12.44, 30.43], [-0.13, 12.31, 32.28], [0.66, 7.05, 42.57], [3.73, 7.05, 43.11], [3.75, 7.05, 39.99], [0.67, 7.05, 39.67], [0.69, 7.08, 36.71], [3.77, 7.03, 36.82], [3.93, 6.84, 33.64], [0.87, 7.21, 33.77], [0.66, 13.43, 42.57], [-2.42, 13.44, 43.11], [-2.4, 13.43, 39.99], [0.67, 13.44, 39.67], [0.67, 13.42, 36.65], [-2.39, 13.43, 36.61], [-2.02, 13.5, 32.99], [1.04, 13.6, 33.59], [3.73, 10.24, 42.57], [0.66, 10.24, 43.11], [0.67, 10.24, 39.99], [3.75, 10.24, 39.67], [3.8, 10.22, 36.61], [0.72, 10.25, 36.69], [0.76, 10.47, 33.34], [3.83, 9.97, 33.53], [3.73, 3.85, 42.57], [0.66, 3.85, 43.11], [0.67, 3.85, 39.99], [3.75, 3.85, 39.67], [3.64, 3.79, 36.71], [0.56, 3.88, 36.73], [0.27, 4.01, 33.13], [3.35, 3.77, 33.8], [0.66, 0.66, 42.57], [3.73, 0.66, 43.11], [3.75, 0.66, 39.99], [0.67, 0.66, 39.67], [0.57, 0.7, 36.66], [3.66, 0.63, 36.69], [3.86, 0.62, 32.77], [0.79, 0.73, 33.64]], "largest_force_eV_per_A": 0.063}, "notes_on_the_results": {"warnings": ["The slab of SiC carries a field, by which its levels are put 0.36 eV lower at the interface than in its middle. The values are less sure for that.", "Alone, the slab of SiC has states deep in its gap, as a face that isn't fully reconstructed does. Its bare levels, the dipole and the work may therefore be far from a real surface's, and so may the line-up where the crystals hardly bond.", "The joined cell has rearranged, moving an atom of C in SiC by 2.0 Å, and another search could end elsewhere.", "Alone, the slab of SiC has rearranged, moving an atom of C by 1.9 Å, much as in the joined cell. Its bare levels are that slab's, and the work is measured against it.", "The comparison with measurements ranked the pairs of endings by their works of separation less the learned potential's costs of cutting their faces, and wasn't repeated with this ranking."]}, "run_times": ["structure search with the learned potential PET-MAD and D3 (280 atoms): 1,749 s on 16 vCPUs (AMD EPYC).", "r²SCAN+rVV10 potentials and edges of a bulk crystal in our DFT code (8 atoms): 9 s on 16 vCPUs (AMD EPYC).", "HSE06 band edges of a bulk crystal in our DFT code (8 atoms): 6 s on 16 vCPUs (AMD EPYC).", "r²SCAN+rVV10 relaxation of a slab in our DFT code, 7 runs (40 to 280 atoms): 32 to 2,249 s each on 16 vCPUs (AMD EPYC, Intel Xeon).", "r²SCAN+rVV10 single point of a slab in our DFT code, 7 runs (40 to 280 atoms): 20 to 812 s each on 16 vCPUs (AMD EPYC, Intel Xeon).", "r²SCAN+rVV10 single points of two or three slabs that differ in their far faces, for the ranking, in our DFT code, 2 runs (80 to 112 atoms): 136 to 218 s each on 16 vCPUs (Intel Xeon).", "HSE06 band edges of SiC, at listed points and over the zone, in our DFT code (8 atoms): 7 s on 16 vCPUs (AMD EPYC)."]}